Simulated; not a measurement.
{"formula": "Ti3Se", "space_group": "I-4", "property": "orbital make-up of the electronic states", "method": {"name": "r²SCAN, with Löwdin's projections of the states", "program": "our DFT code", "known_error": "In our tests on 61 crystals, our DFT code and VASP agreed within 0.05 eV on a centre and 1 point on a share nine times in ten, but another choice of orbitals often changes a share by 10 to 60% of itself, and typically moves a centre by 0.1 eV, or by 0.3 for an early metal's d and 0.7 for a metal's p."}, "notes": ["Our DFT code projects the states on free atoms' orbitals, made orthogonal by Löwdin's method, and our own script averages over energy, so counts and shares are approximate.", "A shell's centre is the mean energy of the middle 80% of its filled states, over all its element's atoms, and its marks are the means around their 10% and 90% points. Its count includes its share of the bonds, so a formally empty shell has one too.", "Energies are from the Fermi level, and states are counted down to −17 eV. A shell may have gaps between its marks, so its centre is a mean and needn't be a level. Weight in a distant band can pull a mark far out, and the centre too.", "Densities of states are of both spins, and are converged to about 5%, except beside narrow peaks and in dips. Those at the Fermi level are averaged over about 0.1 eV, so beside a steep edge they take in its tail.", "The rest of the states lies in shells that aren't named, such as most elements' outer s, or in no orbital, as between the atoms. Most metals' empty p shells aren't projected on, so their neighbours' counts and shares take in part of that weight.", "These states are calculated without spin–orbit coupling, which would split Se 4p."], "structure": {"cell": {"a": 10.165, "c": 5.027}, "sites": [["Ti", "8g", 0.0205, 0.1408, 0.2294], ["Ti", "8g", 0.0827, 0.603, 0.035], ["Ti", "8g", 0.183, 0.7171, 0.4937], ["Se", "8g", 0.0357, 0.2106, 0.7271]], "relaxed_in": "r²SCAN", "starting_structure": "a guess, made by putting other elements into a known structure and scaling its cell"}, "values": {"filled_shells": {"Ti 3d": {"electrons_per_atom": 3.1, "centre_eV": -1.41, "lower_mark_eV": -4.8, "upper_mark_eV": -0.3}, "Se 4p": {"electrons_per_atom": 4.5, "centre_eV": -5.99, "lower_mark_eV": -7.0, "upper_mark_eV": -4.6}}, "states_at_the_fermi_level_per_eV_per_atom": 0.77, "mean_states_per_eV_per_atom_in_ranges_from_the_fermi_level": {"−1.5 to 0 eV": 1.13, "−0.3 to 0 eV": 0.82, "0 to 0.3 eV": 0.69, "0 to 1.5 eV": 0.99}, "shares_at_the_fermi_level_percent": {"Ti 3d": 89, "Se 4p": 2, "the rest": 10}, "states_at_the_fermi_level_per_eV_per_atom_of_its_element": {"Ti 3d": 0.91, "Se 4p": 0.051}}, "ground_state": {"method": "r²SCAN", "program": "our DFT code", "energy_above_hull_meV_per_atom": 0, "magnetic_order": "none"}, "notes_on_the_results": {"notes": ["Within 1.5 eV of the Fermi level the density of states, per eV and atom and averaged over about 0.1 eV, is highest (1.58) at −1.20 eV. It stays above half of that from −2.18 to −0.48 eV, which reaches beyond those 1.5 eV. Within 1.5 eV of the Fermi level it is lowest (0.63) at +0.15 eV."]}, "run_times": {"this_property": ["Our DFT code, r²SCAN single point with density of states (16 atoms, 8×8×8 k-mesh, 15×15×15 k-mesh for the density of states): 2.9 min on 16 vCPUs (AMD EPYC)."]}}